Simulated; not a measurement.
{"formula": "Zr4MnPd3", "space_group": "P4/mmm", "property": "altermagnetism and spin splitting", "method": {"name": "r²SCAN", "program": "dft", "known_error": "Its classing of a given order agreed with a second analysis for all 137 antiferromagnets in our tests, so it is as sure as the calculated order and structure."}, "notes": ["The remaining notes are on the crystal's structure and ground state.", "r²SCAN can give a metal moments that are too large, or that the real one lacks, and can choose the wrong order."], "values": {"is_altermagnet": false, "largest_spin_moment_within_a_sphere_μB": 3.48}, "structure": {"cell": {"a": 3.232, "c": 14.21}, "sites": [["Zr", "2g", 0, 0, 0.1244], ["Zr", "2g", 0, 0, 0.375], ["Mn", "1c", 0.5, 0.5, 0], ["Pd", "1d", 0.5, 0.5, 0.5], ["Pd", "2h", 0.5, 0.5, 0.2486]], "relaxed_in": "r²SCAN", "starting_structure": "a guess, made by putting other elements into a known structure and scaling its cell"}, "ground_state": {"method": "r²SCAN", "program": "dft", "energy_above_hull_meV_per_atom": 85, "magnetic_order": "antiferromagnetic"}, "notes_on_the_results": {"notes": ["In the calculated order, spins are parallel out to 13.71 Å, and opposed in all of the Mn–Mn pairs at 14.21 Å and in none at 14.45 Å. The real crystal's pattern can be another.", "It isn't an altermagnet, since a translation takes one spin's atoms to the other's, which makes the two spins' bands the same at every k-point. None of the orders that were searched is one."]}}